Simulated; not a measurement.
{"material": "Fm-3m HfO₂(110) on I4₁/a CaMoO₄(001)", "family": "junctions of semiconductors and insulators", "design": {"substrate": "CaMoO4", "film": "HfO2 Fm-3m", "fit": 1}, "method": "One abrupt interface between two stoichiometric slabs in vacuum, at 0 K, with the film strained to the substrate. Indices are on the axes of each space group's standard setting. Each crystal was relaxed beforehand in r²SCAN+rVV10 in VASP. The learned potential PET-MAD ranked its faces and endings, and with D3 chose the arrangement, and but for magnetic metals and some other magnets set the film's thinning and inner displacements and each slab's far face, which DFT holds as they are. r²SCAN+rVV10 in our DFT code (PAW, 480 eV, dipole correction) relaxed up to 6 Å on each side of the interface, and the same atoms of each slab alone, for up to three pairs of endings. The values are those of the pair with the highest work of separation less the cost of its two cuts, which is the potential's less what the bare slabs gain in DFT. Band edges are those of the unstrained bulk crystals in HSE06, plus any spin–orbit shift from r²SCAN in VASP, lined up by the atoms' potentials in each slab's middle, and followed to the interface along any field there.", "check_against_measurements": {"summary": "The valence offsets were compared with published measurements on 103 pairs, whatever face was measured, and the conduction offsets on 40, many of them derived from measured gaps. They were 0.91 and 0.93 eV off (root mean square). Half of the valence offsets were within 0.38 eV, but 19 missed by over 1 eV, and the worst by 3.9 eV. Sorted afterwards, those with a face that is said to be made neutral by a partly filled plane, or with a warning of a field, did no better than predicting no change, and those with a gap of over 6 eV were about 1.2 eV off. The work and the dipole are unchecked. About a fifth of the library was added after this comparison: most of its magnets, ordered alloys and semimetals, every crystal of over 24 atoms, and those with Pr, Nd or a noble gas.", "properties": {"valence offset": {"bar": "missed, with a mean error in a change of 0.92 eV, against a bar of 0.35 and 1.76 for predicting no change", "least_change_taken_as_resolved": "0.95 eV"}, "conduction offset": {"bar": "missed, with a mean error in a change of 0.70 eV, against a bar of 0.35 and 1.42 for predicting no change", "least_change_taken_as_resolved": "0.95 eV"}}}, "known_limit": "Our DFT code often warns that a k-mesh, which is shifted off Γ, lacks the crystal's symmetry. For 107 bulk crystals with that warning, the HSE06 gaps were within 0.1 eV of VASP's. Its effect on the slabs is untested.", "warnings": ["Nothing tests how far the two crystals would react in time, or whether this interface could be grown. Other faces, endings or oxygen contents can give very different values."], "substrate": {"formula": "CaMoO4", "space_group": "I4_1/a", "lattice_lengths_A": [5.209, 5.209, 11.305], "face": "(001)", "cells_in_the_ending": 1, "outer_planes_before_relaxing": "O₂, CaMo at 1.0 Å, O₂ at 1.9 Å, O₂ at 2.8 Å", "on_the_relaxed_bare_face": "each element's outermost atom lies at a depth of 0.0 Å for O, 1.0 Å for Mo and 1.0 Å for Ca", "hse06_gap_eV": 4.82, "r2scan_rvv10_gap_without_spin_orbit_coupling_eV": 3.75, "spin_orbit_coupling_included": true, "bare_ionisation_energy_eV": 8.49, "bare_electron_affinity_eV": 3.67}, "film": {"formula": "HfO2", "space_group": "Fm-3m", "lattice_lengths_A": [5.038, 5.038, 5.038], "face": "(110)", "cells_in_the_ending": 1, "outer_planes_before_relaxing": "HfO₂, HfO₂ at 1.8 Å", "on_the_relaxed_bare_face": "each element's outermost atom lies at a depth of 0.0 Å for O and 0.4 Å for Hf", "note": "The lattice lengths are the unstrained crystal's, and the bare levels the strained film's.", "hse06_gap_eV": 5.43, "r2scan_rvv10_gap_without_spin_orbit_coupling_eV": 4.29, "spin_orbit_coupling_included": true, "bare_ionisation_energy_eV": 7.18, "bare_electron_affinity_eV": 1.75}, "fit": "3 cells of HfO₂(110) on 2 of CaMoO₄(001), with [001] along [100], in 54.3 Å² and 183 atoms; the film is strained by +3.4% and −2.5% in the plane and +0.7% along its normal", "values": {"valence_offset_eV": 1.31, "conduction_offset_eV": 1.92, "work_of_separation_J_per_m2": 0.74, "shortest_distance_across_A": 2.18, "interface_dipole_eV": 0.0, "alignment": "staggered (type II), with the lower conduction edge in CaMoO₄ and the higher valence edge in HfO₂"}, "standard_errors": {}, "definitions": {"valence_offset_eV": "The film's valence edge less the substrate's.", "conduction_offset_eV": "The film's conduction edge less the substrate's.", "work_of_separation_J_per_m2": "The energy to part the interface into two relaxed slabs, with the film still strained.", "shortest_distance_across_A": "The shortest distance between an atom of the substrate and one of the film.", "interface_dipole_eV": "How far joining raises the film's levels against the substrate's, from where a common vacuum level puts them."}, "search": ["the learned potential PET-MAD, with D3's dispersion, relaxed 32 placings, and has a work of separation of 0.77 J/m² for this one", "CaMoO₄ ends, before relaxing and in one cell of its face, in O₂, CaMo at 1.0 Å, O₂ at 1.9 Å, O₂ at 2.8 Å", "HfO₂ ends, before relaxing and in one cell of its face, in HfO₂, HfO₂ at 1.8 Å"], "other_endings": [], "bonding": "shortest distance across 2.18 Å (Hf–O, the film's atom first); contacts within 1.17 times their covalent radii and 0.7 Å of both atoms' shortest: Hf–O 3.7 per nm² at 2.18–2.25 Å, O–Ca 3.7 per nm² at 2.47–2.68 Å", "structure": {"cell_A": [[5.209, 0.0, 0.0], [0.0, 10.418, 0.0], [0.0, 0.0, 53.76]], "symbols": "O O Ca Mo O O O O Ca Mo O O O O Ca Mo O O O O Ca Mo O O O O Ca Mo O O O O Ca Mo O O O O Ca Mo O O O O Ca Mo O O O O Ca Mo O O O O Ca Mo O O O O Ca Mo O O O O Ca Mo O O O O Ca Mo O O O O Ca Mo O O Hf O O Hf O O Hf O O Hf O O Hf O O Hf O O Hf O O Hf O O Hf O O Hf O O Hf O O Hf O O Hf O O Hf O O Hf O O Hf O O Hf O O Hf O O Hf O O Hf O O Hf O O Hf O O Hf O O Hf O O Hf O O Hf O O Hf O O Hf O O Hf O O Hf O O Hf O O Hf O O Hf O O", "substrate_atoms": 84, "positions_from_the_learned_potential_A": [[0.88, 4.06, 7.25], [4.33, 1.16, 7.25], [2.6, 2.6, 8.28], [5.21, 0.0, 8.22], [3.92, 4.32, 9.12], [1.28, 0.89, 9.13], [1.26, 3.45, 10.06], [3.96, 1.76, 10.06], [2.6, 0.0, 11.0], [5.21, 2.6, 11.0], [4.41, 3.85, 11.98], [0.8, 1.36, 11.98], [3.4, 1.34, 12.88], [1.81, 3.87, 12.88], [0.0, 0.0, 13.85], [2.6, 2.6, 13.85], [1.34, 1.81, 14.82], [3.87, 3.4, 14.82], [3.87, 0.8, 15.71], [1.34, 4.41, 15.71], [0.0, 2.6, 16.68], [2.6, 0.0, 16.68], [1.81, 1.26, 17.65], [3.4, 3.95, 17.65], [0.8, 3.95, 18.54], [4.41, 1.26, 18.54], [2.6, 2.6, 19.5], [0.0, 0.0, 19.5], [3.95, 4.41, 20.47], [1.26, 0.8, 20.47], [1.25, 3.41, 21.48], [4.01, 1.81, 21.39], [2.62, 0.06, 22.27], [5.19, 2.62, 22.43], [4.32, 3.9, 23.31], [0.9, 1.41, 23.4], [3.57, 1.35, 24.09], [1.59, 3.85, 24.45], [0.05, 10.35, 25.17], [2.61, 2.5, 25.08], [1.69, 1.36, 26.16], [3.81, 3.38, 25.96], [0.88, 9.27, 7.25], [4.33, 6.37, 7.25], [2.6, 7.81, 8.28], [5.21, 5.21, 8.22], [3.92, 9.53, 9.12], [1.28, 6.1, 9.13], [1.26, 8.66, 10.06], [3.96, 6.97, 10.06], [2.6, 5.21, 11.0], [5.21, 7.81, 11.0], [4.41, 9.06, 11.98], [0.8, 6.57, 11.98], [3.4, 6.55, 12.88], [1.81, 9.08, 12.88], [0.0, 5.21, 13.85], [2.6, 7.81, 13.85], [1.34, 7.01, 14.82], [3.87, 8.61, 14.82], [3.87, 6.01, 15.71], [1.34, 9.62, 15.71], [0.0, 7.81, 16.68], [2.6, 5.21, 16.68], [1.81, 6.47, 17.65], [3.4, 9.16, 17.65], [0.8, 9.16, 18.54], [4.41, 6.47, 18.54], [2.6, 7.81, 19.5], [0.0, 5.21, 19.5], [3.95, 9.62, 20.47], [1.26, 6.01, 20.47], [1.25, 8.61, 21.35], [3.96, 6.98, 21.4], [2.57, 5.19, 22.36], [0.01, 7.8, 22.32], [4.33, 9.01, 23.29], [0.82, 6.61, 23.38], [3.36, 6.43, 24.26], [1.77, 9.22, 24.04], [5.11, 5.35, 25.36], [2.64, 7.92, 24.93], [1.38, 7.46, 26.11], [3.88, 8.61, 25.89], [1.47, 4.38, 46.12], [2.78, 2.64, 46.43], [0.32, 2.64, 46.51], [4.13, 2.64, 44.9], [0.07, 4.38, 44.66], [2.73, 0.9, 44.53], [2.23, 0.91, 42.51], [3.74, 2.64, 42.76], [1.16, 2.64, 42.59], [4.8, 2.64, 40.85], [0.91, 0.9, 40.85], [3.49, 4.38, 40.85], [2.2, 0.9, 39.06], [3.51, 2.64, 39.06], [0.88, 2.64, 39.06], [4.8, 2.64, 37.27], [0.91, 0.9, 37.27], [3.49, 0.9, 37.27], [2.2, 0.9, 35.47], [3.51, 2.64, 35.47], [0.88, 2.64, 35.47], [4.8, 2.64, 33.68], [0.91, 0.9, 33.68], [3.49, 0.9, 33.68], [2.23, 0.88, 32.0], [3.76, 2.63, 31.82], [1.18, 2.63, 31.93], [4.2, 2.63, 29.74], [0.12, 0.88, 29.87], [2.78, 0.87, 30.01], [1.52, 0.95, 28.35], [2.79, 2.69, 28.29], [0.31, 2.7, 28.12], [1.47, 7.85, 46.12], [2.78, 6.11, 46.43], [0.32, 6.11, 46.51], [4.13, 6.11, 44.9], [0.07, 7.85, 44.66], [2.73, 4.38, 44.53], [2.23, 4.38, 42.51], [3.74, 6.11, 42.76], [1.16, 6.12, 42.59], [4.8, 6.11, 40.85], [0.91, 4.37, 40.85], [3.49, 7.85, 40.85], [2.2, 4.38, 39.06], [3.51, 6.11, 39.06], [0.88, 6.11, 39.06], [4.8, 6.11, 37.27], [0.91, 4.37, 37.27], [3.49, 4.38, 37.27], [2.2, 4.38, 35.47], [3.51, 6.11, 35.47], [0.88, 6.11, 35.47], [4.8, 6.11, 33.68], [0.91, 4.37, 33.68], [3.49, 4.38, 33.68], [2.22, 4.39, 32.03], [3.78, 6.15, 31.79], [1.18, 6.13, 31.95], [4.14, 6.1, 29.62], [0.14, 4.41, 30.03], [2.81, 4.42, 30.07], [1.48, 4.35, 28.53], [2.72, 6.09, 28.13], [0.2, 5.85, 27.87], [1.47, 0.9, 46.12], [2.78, 9.59, 46.43], [0.32, 9.59, 46.51], [4.13, 9.58, 44.9], [0.07, 0.9, 44.66], [2.73, 7.85, 44.53], [2.23, 7.85, 42.51], [3.74, 9.59, 42.76], [1.16, 9.59, 42.59], [4.8, 9.58, 40.85], [0.91, 7.85, 40.85], [3.49, 0.9, 40.85], [2.2, 7.85, 39.06], [3.51, 9.58, 39.06], [0.88, 9.58, 39.06], [4.8, 9.58, 37.27], [0.91, 7.85, 37.27], [3.49, 7.85, 37.27], [2.2, 7.85, 35.47], [3.51, 9.58, 35.47], [0.88, 9.58, 35.47], [4.8, 9.58, 33.68], [0.91, 7.85, 33.68], [3.49, 7.85, 33.68], [2.26, 7.85, 31.99], [3.77, 9.56, 31.77], [1.17, 9.57, 31.93], [4.16, 9.59, 29.6], [0.09, 7.82, 29.67], [2.75, 7.83, 29.96], [1.52, 7.87, 28.24], [2.75, 9.58, 28.14], [0.29, 9.69, 27.87]], "relaxed_positions_A": [[0.88, 4.06, 7.25], [4.33, 1.16, 7.25], [2.6, 2.6, 8.28], [5.21, 0.0, 8.22], [3.92, 4.32, 9.12], [1.28, 0.89, 9.13], [1.26, 3.45, 10.06], [3.96, 1.76, 10.06], [2.6, 0.0, 11.0], [5.21, 2.6, 11.0], [4.41, 3.85, 11.98], [0.8, 1.36, 11.98], [3.4, 1.34, 12.88], [1.81, 3.87, 12.88], [0.0, 0.0, 13.85], [2.6, 2.6, 13.85], [1.34, 1.81, 14.82], [3.87, 3.4, 14.82], [3.87, 0.8, 15.71], [1.34, 4.41, 15.71], [0.0, 2.6, 16.68], [2.6, 0.0, 16.68], [1.81, 1.26, 17.65], [3.4, 3.95, 17.65], [0.8, 3.95, 18.54], [4.41, 1.26, 18.54], [2.6, 2.6, 19.5], [0.0, 0.0, 19.5], [3.95, 4.41, 20.47], [1.26, 0.8, 20.47], [1.24, 3.4, 21.45], [4.01, 1.81, 21.35], [2.62, 0.06, 22.28], [5.19, 2.61, 22.42], [4.31, 3.89, 23.28], [0.9, 1.41, 23.38], [3.58, 1.36, 24.05], [1.6, 3.86, 24.4], [0.05, 10.34, 25.21], [2.61, 2.52, 25.04], [1.7, 1.39, 26.12], [3.79, 3.41, 25.92], [0.88, 9.27, 7.25], [4.33, 6.37, 7.25], [2.6, 7.81, 8.28], [5.21, 5.21, 8.22], [3.92, 9.53, 9.12], [1.28, 6.1, 9.13], [1.26, 8.66, 10.06], [3.96, 6.97, 10.06], [2.6, 5.21, 11.0], [5.21, 7.81, 11.0], [4.41, 9.06, 11.98], [0.8, 6.57, 11.98], [3.4, 6.55, 12.88], [1.81, 9.08, 12.88], [0.0, 5.21, 13.85], [2.6, 7.81, 13.85], [1.34, 7.01, 14.82], [3.87, 8.61, 14.82], [3.87, 6.01, 15.71], [1.34, 9.62, 15.71], [0.0, 7.81, 16.68], [2.6, 5.21, 16.68], [1.81, 6.47, 17.65], [3.4, 9.16, 17.65], [0.8, 9.16, 18.54], [4.41, 6.47, 18.54], [2.6, 7.81, 19.5], [0.0, 5.21, 19.5], [3.95, 9.62, 20.47], [1.26, 6.01, 20.47], [1.24, 8.62, 21.32], [3.96, 6.98, 21.37], [2.56, 5.19, 22.37], [0.0, 7.81, 22.3], [4.32, 9.01, 23.27], [0.82, 6.62, 23.35], [3.37, 6.42, 24.22], [1.76, 9.22, 24.01], [5.1, 5.39, 25.4], [2.64, 7.92, 24.89], [1.38, 7.46, 26.07], [3.88, 8.59, 25.86], [1.5, 4.39, 46.07], [2.8, 2.65, 46.37], [0.34, 2.65, 46.46], [4.16, 2.65, 44.84], [0.09, 4.39, 44.6], [2.75, 0.92, 44.48], [2.25, 0.92, 42.45], [3.77, 2.65, 42.7], [1.18, 2.66, 42.54], [4.82, 2.65, 40.8], [0.93, 0.91, 40.8], [3.51, 4.39, 40.8], [2.22, 0.92, 39.0], [3.53, 2.65, 39.0], [0.91, 2.65, 39.0], [4.82, 2.65, 37.21], [0.93, 0.91, 37.21], [3.51, 0.92, 37.21], [2.22, 0.92, 35.42], [3.53, 2.65, 35.42], [0.91, 2.65, 35.42], [4.82, 2.65, 33.62], [0.93, 0.91, 33.62], [3.51, 0.92, 33.62], [2.25, 0.9, 31.94], [3.78, 2.64, 31.77], [1.2, 2.64, 31.86], [4.23, 2.65, 29.7], [0.16, 0.88, 29.84], [2.83, 0.89, 29.95], [1.55, 0.97, 28.32], [2.82, 2.69, 28.24], [0.34, 2.71, 28.08], [1.5, 7.86, 46.07], [2.8, 6.13, 46.37], [0.34, 6.13, 46.46], [4.16, 6.13, 44.84], [0.09, 7.86, 44.6], [2.75, 4.39, 44.48], [2.25, 4.39, 42.45], [3.77, 6.13, 42.7], [1.18, 6.13, 42.54], [4.82, 6.12, 40.8], [0.93, 4.39, 40.8], [3.51, 7.86, 40.8], [2.22, 4.39, 39.0], [3.53, 6.12, 39.0], [0.91, 6.12, 39.0], [4.82, 6.12, 37.21], [0.93, 4.39, 37.21], [3.51, 4.39, 37.21], [2.22, 4.39, 35.42], [3.53, 6.12, 35.42], [0.91, 6.12, 35.42], [4.82, 6.12, 33.62], [0.93, 4.39, 33.62], [3.51, 4.39, 33.62], [2.24, 4.4, 31.97], [3.8, 6.16, 31.73], [1.21, 6.14, 31.89], [4.16, 6.11, 29.57], [0.18, 4.43, 29.99], [2.85, 4.43, 30.01], [1.51, 4.36, 28.48], [2.74, 6.1, 28.07], [0.21, 5.85, 27.8], [1.5, 0.92, 46.07], [2.8, 9.6, 46.37], [0.34, 9.6, 46.46], [4.16, 9.6, 44.84], [0.09, 0.92, 44.6], [2.75, 7.86, 44.48], [2.25, 7.86, 42.45], [3.77, 9.6, 42.7], [1.18, 9.6, 42.54], [4.82, 9.6, 40.8], [0.93, 7.86, 40.8], [3.51, 0.92, 40.8], [2.22, 7.86, 39.0], [3.53, 9.6, 39.0], [0.91, 9.6, 39.0], [4.82, 9.6, 37.21], [0.93, 7.86, 37.21], [3.51, 7.86, 37.21], [2.22, 7.86, 35.42], [3.53, 9.6, 35.42], [0.91, 9.6, 35.42], [4.82, 9.6, 33.62], [0.93, 7.86, 33.62], [3.51, 7.86, 33.62], [2.28, 7.86, 31.94], [3.8, 9.57, 31.71], [1.2, 9.58, 31.86], [4.19, 9.61, 29.56], [0.12, 7.84, 29.61], [2.79, 7.85, 29.9], [1.55, 7.89, 28.2], [2.78, 9.6, 28.08], [0.32, 9.72, 27.8]], "largest_force_eV_per_A": 0.045}, "run_times": ["structure search with the learned potential PET-MAD and D3 (183 atoms): 812 s on 16 vCPUs (AMD EPYC).", "r²SCAN+rVV10 potentials and edges of a bulk crystal in our DFT code, 2 runs (3 to 12 atoms): 6 to 7 s each on 16 vCPUs (AMD EPYC, Intel Xeon).", "HSE06 band edges of a bulk crystal in our DFT code, 2 runs (3 to 12 atoms): 8 to 10 s each on 16 vCPUs (AMD EPYC, Intel Xeon).", "r²SCAN+rVV10 relaxation of a slab in our DFT code, 3 runs (84 to 183 atoms): 72 to 850 s each on 16 vCPUs (AMD EPYC).", "r²SCAN+rVV10 single point of a slab in our DFT code, 3 runs (84 to 183 atoms): 32 to 205 s each on 16 vCPUs (AMD EPYC)."]}